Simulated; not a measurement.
{"series": "Pairs of Sb on a site of Si with a defect on a site of Si in silicon, at the charge -1", "what_changes": "the partner", "about": "These values are gathered from the members' own records, and the series may have further members that aren't given here. A pair of members is compared in the methods that have both. The methods disagree on it if two put it in opposite orders, each by more than any stated margin, and it's otherwise too close to tell if one is within that margin. Signs are counted likewise. A percentage is null where the mean size is within the margin. Agreement between methods doesn't show that they're right.", "quantities": [{"quantity": "the relaxation volume with the Fermi level tied to the valence band's edge, in Å³", "methods_and_checks": ["Plane-wave PAW DFT, from supercells' stresses, with each method on its own lattice. Against measurements, and as a share of their mean size, HSE06 missed the volumes of 12 dopants in Si, Ge, GaAs and diamond by 20% on average, the pressure shifts of 16 levels in Si, Ge, GaAs and InP by 19%, and the traceless dipoles of 6 defects in Si and diamond by 26%, with every clear sign right. Most of those levels' shifts are largely the band's own. No other host was checked, and so no oxide or nitride."], "members": [{"member": "Au on a site of Si", "HSE06": 15.0, "DD-r²SCAN": 14.9, "r²SCAN": 15.1}, {"member": "Pt on a site of Si", "HSE06": 10.3, "DD-r²SCAN": 10.5, "r²SCAN": 10.7}, {"member": "Zn on a site of Si", "HSE06": 13.2, "DD-r²SCAN": 12.5, "r²SCAN": 12.4}, {"member": "a vacancy of Si", "HSE06": -12.0, "DD-r²SCAN": -11.2, "r²SCAN": -10.9}], "agreement": {"margin": 0.7, "all methods": {"on_each_member's_sign": {"agree": 4, "disagree": 0}, "on_each_pair's_order": {"agree": 6, "disagree": 0}}, "DD-r²SCAN against HSE06": {"on_each_member's_sign": {"agree": 4, "disagree": 0}, "on_each_pair's_order": {"agree": 6, "disagree": 0}, "mean_difference": 0.05, "mean_absolute_difference_as_percent_of_the_mean_size": 3.6, "mean_absolute_difference_in_changes_between_members_as_percent_of_their_mean_size": 5.7}, "r²SCAN against HSE06": {"on_each_member's_sign": {"agree": 4, "disagree": 0}, "on_each_pair's_order": {"agree": 6, "disagree": 0}, "mean_difference": 0.2, "mean_absolute_difference_as_percent_of_the_mean_size": 4.8, "mean_absolute_difference_in_changes_between_members_as_percent_of_their_mean_size": 7.2}}}]}